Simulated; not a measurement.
{"formula": "Ba2Mo3As3", "space_group": "P-6m2", "property": "pair of antisites", "of": {"defect": "As and Mo on each other's sites", "charge": 0}, "method": {"name": "r²SCAN supercell, relaxed in a fixed cell", "program": "dft", "known_error": "It wasn't checked against measurement; in our tests larger cells changed it by up to 0.52 eV, and may change it by more where the two atoms aren't neighbours or leave their sites."}, "notes": ["Two nearby atoms of unlike elements, from among As, Ba and Mo, were exchanged in a supercell of 48 atoms that repeats every 10.0 Å, and all atoms were relaxed in the fixed cell.", "An element's sites are numbered in the order in which the structure lists them."], "structure": {"cell": {"a": 9.979, "c": 4.508}, "sites": [["Ba", "1a", 0, 0, 0], ["Ba", "3k", 0.2051, 0.7949, 0.5], ["Mo", "3j", 0.7571, 0.2429, 0], ["Mo", "3k", 0.5783, 0.4217, 0.5], ["As", "3j", 0.4877, 0.5123, 0], ["As", "3k", 0.8476, 0.1524, 0.5]], "relaxed_in": "r²SCAN", "starting_structure": "a guess, made by putting other elements into another crystal's structure, and relaxing or resizing it with learned potentials"}, "values": {"energy_to_exchange_two_nearby_atoms_eV": 5.88}, "ground_state": {"method": "r²SCAN", "program": "dft", "energy_above_hull_meV_per_atom": 0, "magnetic_order": "none"}, "notes_on_the_results": {"notes": ["The cheapest pair that stays exchanged is As1–Mo2 (2.74 Å), whose exchange takes 5.88 eV.", "The mean distance to the atoms that were nearest to each site goes from 2.71 to 2.49 Å with Mo on As1's site (3 Mo and 1 As, which end at 2.38 to 2.70 Å) and from 2.71 to 2.76 Å with As on Mo2's site (7 Mo and 3 As, which end at 2.52 to 3.08 Å). Those atoms are each site's nearest before the swap, and needn't be so afterwards.", "A learned potential (PET-OMat) gave DFT its first guesses, and found no other low minimum by pushing the atoms around this pair, leaving aside any in which it goes back. Also relaxed: As2–Mo2 (2.71 Å), 0.16 eV higher; As1–Mo1 (2.68 Å), 0.31 eV higher; As2–Ba1 (3.47 Å), 0.33 eV higher; As2–Mo1 (2.74 Å), 0.46 eV higher; As1–Ba2 (5.38 Å) from its first guess, 1.19 eV higher; As1–Ba2 (5.38 Å) from a pushed guess, 1.37 eV higher; Ba1–Mo1 (4.20 Å), 1.73 eV higher; another Ba1–Mo1 (4.20 Å), 1.73 eV higher; As2–Ba2 (5.56 Å), 1.86 eV higher; another As2–Ba2 (5.56 Å), 1.86 eV higher; As2–Ba2 (5.52 Å), 1.99 eV higher. Part of that comparison is only on the relaxation's coarser k-points. Ba2–Mo2 (3.67 Å), As1–Ba2 (3.35 Å) and As2–Ba2 (3.19 Å) don't count, since on relaxing one of the two atoms goes back to its own site. But the exchange of As1–Ba2 (3.35 Å) then leaves another defect, with an atom of As 2.4 Å from the nearest As site. That takes only about 3.9 eV, on the relaxation's k-points and with no further check, so the crystal may disorder more easily than its swap suggests. Further pairs were relaxed only with that potential, which puts Ba2–Mo1 (4.52 Å), As1–Ba1 (4.99 Å), Ba2–Mo2 (5.81 Å) and 4 more higher, though it can misrank them."]}, "run_times": {"this_property": ["The learned potential PET-OMat, relaxations of a supercell with an antisite pair, 2 runs (48 atoms): 41 s (9 defect positions) and 56 s (12 defect positions) on 16 vCPUs.", "r²SCAN relaxation in a fixed cell, 23 runs (48 atoms, 18 k-points): from 40 s (5 steps) to 6.1 min (spin-polarised, 8 steps) on 16 vCPUs, summing to 62 min.", "r²SCAN single point, 26 runs: from 30 s (16 atoms, 540 k-points) to 4.4 min (48 atoms, 180 k-points, spin-polarised) on 16 vCPUs, summing to 52 min.", "r²SCAN single point (16 atoms, 54 k-points): 13 s on 4 vCPUs (Intel Xeon).", "Together these used 31 vCPU-hours.", "Its runs, timed or not, include those on the perfect crystal."]}}